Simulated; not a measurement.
{"formula": "LuThPt2", "space_group": "Amm2", "property": "orbital make-up of the electronic states", "method": {"name": "r²SCAN, with Löwdin's projections of the states", "program": "our DFT code", "known_error": "In our tests on 61 crystals, our DFT code and VASP agreed within 0.05 eV on a centre and 1 point on a share nine times in ten, but another choice of orbitals often changes a share by 10 to 60% of itself, and typically moves a centre by 0.1 eV, or by 0.3 for an early metal's d and 0.7 for a metal's p."}, "notes": ["Our DFT code projects the states on free atoms' orbitals, made orthogonal by Löwdin's method, and our own script averages over energy, so counts and shares are approximate.", "A shell's centre is the mean energy of the middle 80% of its filled states, over all its element's atoms, and its marks are the means around their 10% and 90% points. Its count includes its share of the bonds, so a formally empty shell has one too.", "Energies are from the Fermi level, and states are counted down to −12 eV, or −17 for Lu 5d and Th 6d. A shell may have gaps between its marks, so its centre is a mean and needn't be a level. Weight in a distant band can pull a mark far out, and the centre too.", "Densities of states are of both spins, and are converged to about 5%, except beside narrow peaks and in dips. Those at the Fermi level are averaged over about 0.1 eV, so beside a steep edge they take in its tail.", "The rest of the states lies in shells that aren't named, such as most elements' outer s, or in no orbital, as between the atoms. Most metals' empty p shells aren't projected on, so their neighbours' counts and shares take in part of that weight.", "The d shells of Lu and Th are wide enough to take in part of the neighbours' states, so their weight in the filled states and at the Fermi level can be too high.", "The f shell of Th is empty in the free atom, so its count is mixed in from other states, and its weight in the filled states and at the Fermi level depends much on the projection.", "r²SCAN puts Lu's filled 4f levels too high, so their centre is too shallow."], "caution": "The crystal's structure or ground state is in some doubt; see the notes after the results.", "structure": {"cell": {"a": 4.455, "b": 3.814, "c": 10.677}, "sites": [["Lu", "2a", 0, 0, 0], ["Th", "2b", 0.5, 0, 0.2758], ["Pt", "2a", 0, 0, 0.7293], ["Pt", "2b", 0.5, 0, 0.5462]], "relaxed_in": "r²SCAN", "starting_structure": "a guess, made by putting other elements into another crystal's structure, and relaxing or resizing it with learned potentials"}, "values": {"filled_shells": {"Lu 5d": {"electrons_per_atom": 1.9, "centre_eV": -2.72, "lower_mark_eV": -5.2, "upper_mark_eV": -0.3}, "Lu 4f": {"electrons_per_atom": 14.0, "centre_eV": -5.07, "lower_mark_eV": -5.1, "upper_mark_eV": -5.0}, "Th 6d": {"electrons_per_atom": 2.8, "centre_eV": -3.11, "lower_mark_eV": -5.4, "upper_mark_eV": -0.3}, "Th 5f": {"electrons_per_atom": 0.6, "centre_eV": -2.52, "lower_mark_eV": -4.7, "upper_mark_eV": -0.3}, "Pt 5d": {"electrons_per_atom": 8.9, "centre_eV": -3.78, "lower_mark_eV": -5.1, "upper_mark_eV": -2.6}}, "states_at_the_fermi_level_per_eV_per_atom": 0.71, "mean_states_per_eV_per_atom_in_ranges_from_the_fermi_level": {"−1.5 to 0 eV": 0.46, "−0.3 to 0 eV": 0.64, "0 to 0.3 eV": 0.69, "0 to 1.5 eV": 0.7}, "shares_at_the_fermi_level_percent": {"Th 6d": 34, "Lu 5d": 25, "Th 5f": 10, "Pt 5d": 8, "the rest": 23}, "states_at_the_fermi_level_per_eV_per_atom_of_its_element": {"Lu 5d": 0.7, "Lu 4f": 0.002, "Th 6d": 0.95, "Th 5f": 0.28, "Pt 5d": 0.12}}, "ground_state": {"method": "r²SCAN", "program": "our DFT code", "energy_above_hull_meV_per_atom": 10, "magnetic_order": "none"}, "notes_on_the_results": {"notes": ["Within 1.5 eV of the Fermi level the density of states, per eV and atom and averaged over about 0.1 eV, is highest (1.00) at +1.35 eV. Within 1.5 eV of the Fermi level it is lowest (0.17) at the lower end of that range.", "These states are calculated without spin–orbit coupling, which would split Lu 4f, Pt 5d, Th 5f and Th 6d.", "The remaining notes are on the crystal's structure and ground state.", "The crystal lies 10 meV per atom above another structure of this formula, one from our own calculations in space group Pnma."]}, "run_times": {"this_property": ["Our DFT code, r²SCAN single point with density of states (4 atoms, 800 k-points, 4,860-point k-mesh for the density of states): 19 s on 16 vCPUs (AMD EPYC)."]}}